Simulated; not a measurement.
{"series": "incorporation of an adatom, as the dopant changes (its sublattice: anion sites; crystal: InAs; face: (110); cover: none)", "what_changes": "the dopant", "about": "These values are gathered from the members' own records, and the series may have further members that aren't given here. A pair of members is compared in the methods that have both. The methods disagree on it if two put it in opposite orders, each by more than any stated margin, and it's otherwise too close to tell if one is within that margin. Signs are counted likewise. A percentage is null where the mean size is within the margin. Agreement between methods doesn't show that they're right.", "quantities": [{"quantity": "the incorporation energy, in eV", "methods_and_checks": ["Plane-wave PAW DFT on slabs in the DFT code, with no zero-point terms. A learned potential proposed the structures, r²SCAN+rVV10 converged them, and any other method is a single point on those. This sort of energy hasn't been checked against measurements. RPBE has no dispersion term, so can put a state that dispersion binds, as it does a large adsorbed molecule, far too high. The methods' agreement is therefore also counted without it."], "members": [{"member": "Bi", "r²SCAN+rVV10": 0.51, "HSE06-D3(BJ)": 0.48, "rev-vdW-DF2": 0.42, "RPBE": 0.47}, {"member": "N", "note": "Its own record lists a doubt.", "r²SCAN+rVV10": -0.17, "HSE06-D3(BJ)": -0.08, "rev-vdW-DF2": -0.15, "RPBE": -0.12}, {"member": "P", "r²SCAN+rVV10": -0.03, "HSE06-D3(BJ)": -0.04, "rev-vdW-DF2": -0.02, "RPBE": -0.04}, {"member": "Sb", "r²SCAN+rVV10": 0.32, "HSE06-D3(BJ)": 0.3, "rev-vdW-DF2": 0.34, "RPBE": 0.32}, {"member": "Te", "r²SCAN+rVV10": 0.11, "HSE06-D3(BJ)": 0.11, "rev-vdW-DF2": 0.09, "RPBE": 0.1, "ωB97M-V": 0.14}], "agreement": {"margin": 0.03, "all methods but RPBE": {"on_each_member's_sign": {"agree": 4, "disagree": 0, "too_close_to_tell": 1}, "on_each_pair's_order": {"agree": 10, "disagree": 0}}, "all methods": {"on_each_member's_sign": {"agree": 4, "disagree": 0, "too_close_to_tell": 1}, "on_each_pair's_order": {"agree": 10, "disagree": 0}}, "HSE06-D3(BJ) against r²SCAN+rVV10": {"on_each_member's_sign": {"agree": 4, "disagree": 0, "too_close_to_tell": 1}, "on_each_pair's_order": {"agree": 10, "disagree": 0}, "mean_difference": 0.006, "mean_absolute_difference_as_percent_of_the_mean_size": 13.2, "mean_absolute_difference_in_changes_between_members_as_percent_of_their_mean_size": 15.2}, "rev-vdW-DF2 against r²SCAN+rVV10": {"on_each_member's_sign": {"agree": 4, "disagree": 0, "too_close_to_tell": 1}, "on_each_pair's_order": {"agree": 10, "disagree": 0}, "mean_difference": -0.012, "mean_absolute_difference_as_percent_of_the_mean_size": 14.0, "mean_absolute_difference_in_changes_between_members_as_percent_of_their_mean_size": 15.2}, "RPBE against r²SCAN+rVV10": {"on_each_member's_sign": {"agree": 4, "disagree": 0, "too_close_to_tell": 1}, "on_each_pair's_order": {"agree": 10, "disagree": 0}, "mean_difference": -0.002, "mean_absolute_difference_as_percent_of_the_mean_size": 9.6, "mean_absolute_difference_in_changes_between_members_as_percent_of_their_mean_size": 11.1}}}]}